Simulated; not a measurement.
{"property": "local vibrational modes of a defect", "host": "α-Al₂O₃", "formula": "Al2O3", "defect": "Na on a site of Al", "symbol": "Na_Al", "charge": "-2", "space_group_of_the_host": "R-3c", "series": ["Local modes of an atom on a site of Al in α-Al₂O₃", "Local modes of Na_Al in α-Al₂O₃, by charge", "Local modes of Na_Al(-2) across hosts"], "method": "Every value is calculated by DFT, and not measured, in the plane-wave PAW program VASP 6.6.1, and is in the meta-GGA r²SCAN unless it's under another method's name. The cell has 80 sites, on the lattice of r²SCAN in our DFT code, with one mean-value k-point, a cutoff of 500 eV and the PAW files Al, Na_pv and O_GW_new. Its charge has a uniform background, and its forces no correction for that. Each run began with a rough one in PBEsol, from neutral atoms, whose mismatch in charge can set off a BRMIX warning there. The form and spin that it starts from were the lowest at this charge in HSE06, in a search of many sites, shapes and spins in our DFT code, in which this charge is stable for some Fermi levels. That leaves out states whose carrier spreads into the host's bands. Such a search misses a lower form in about 4% of cases. r²SCAN relaxed that start, and moved the light atom (Na#1) by ±0.02 Å along three axes. The other force constants began as the perfect supercell's in r²SCAN, with guessed springs for new bonds. Those that a local mode needs were then calculated, by further moves along it, until at least 95% of it lay along calculated moves. That analysis is by our own code. To compare methods, the screened hybrid HSE06 and the GGAs PBEsol and RPBE were each set to relax the defect in that cell, and to move one light atom there along its stiffest axis. All keep that one lattice. Each method's own would change its values. There is no dispersion term, spin–orbit coupling, temperature or zero-point expansion of the lattice.", "lab_check": "For modes of heavier atoms, r²SCAN passed a check against 45 measured lines in semiconductors, with none in an oxide. It found no mode for one. Its harmonic values of the rest were 2.0% off on average and 9% at worst, and its changes between defects in one host were 8% off, with the right sign in 269 of the 270 that were over 3%. HSE06 was about 2% off, and PBEsol and RPBE 3 to 4% too low. Over both H and heavier atoms, 45 isotope shifts were 4.6% off. Most of the measured lines were read in abstracts, reviews and tables, and no mode in a gap of the host's bands was among them.", "known_error": "In 95 defects in oxides, nitrides and other crystals with wide gaps, a cell of about twice this size changed local modes by 0.5% on average and 2.6% at most, but for one that relaxed otherwise. A 2×2×2 k-mesh changed those of about 120 defects by 0.2% on average and 3% at most. Harder PAW files at 950 eV changed 115 defects' modes by 0.5% on average and 7% at most. Moving every atom changed three defects' by at most 0.2%. A mode near a band's edge can count as local in one cell and not in another, and one can be missed if it's weakly localised, above all in a gap, or if it lies mostly on a displaced neighbour. Under 1,000 cm⁻¹ HSE06's values, which come from its forces, are now and then rough. ", "definitions": "A local mode here lies outside the perfect crystal's phonon bands (over 1% above their top, or in a gap and 2.5% clear of them), and has at least 30% of its kinetic energy on the light atoms and their neighbours. The defect's other atoms may have modes of their own, which are given apart, and only where they were calculated and lie over 2% above the bands. The point group is that of the atoms within about 3 Å of the defect, to 0.05 Å. Modes that it makes degenerate are given as one, at their mean, since the cell's shape and its k-points can split them, and can lower the point group too. Wavenumbers are harmonic unless they're called anharmonic, and are for each element's commonest isotope. Whether a mode shows in infrared absorption or Raman scattering isn't calculated. A light atom's force constants and own wavenumbers are with every other atom held, along its three principal axes, and aren't lines of a spectrum. Its quartiles are those of the wavenumbers among which its kinetic energy along that axis is shared once all atoms move. Inside the host's bands these are rough, since they rest mostly on the perfect crystal's force constants, and are no sharp lines. A small v is a vacancy.", "structure_in_r²SCAN": {"shape": "One Na lies on a 6-fold site of Al, with 6 O at 2.03 to 2.21 Å.", "point_group": "C3", "atoms_Å": {"Na#1": "0.000 0.000 0.000", "O#2": "-0.821 1.694 0.754", "O#3": "1.878 -0.138 0.754", "O#4": "-1.056 -1.558 0.755", "O#5": "0.747 1.353 -1.572", "O#6": "0.797 -1.323 -1.572", "O#7": "-1.546 -0.030 -1.573"}, "largest_force_left_eV/Å": 0.005}, "electrons_in_r²SCAN": {"net_spin_μB": 0, "least_gap_within_one_spin_at_the_k_point_eV": 7.62, "energies_of_other_net_spins_above_it_unrelaxed_eV": {"2 μB": 7.78}}, "top_of_the_host's_phonon_bands_in_r²SCAN": "877 cm⁻¹, from the force constants of a perfect cell of 190 sites. Those lack the long-range field of the longest longitudinal optical waves, which may lie higher, or in a gap. Without that field a gap among the optical bands can also close, and a mode in it then isn't listed.", "local_modes": "In r²SCAN none was found about Na#1, whose motion is shared among the host's own modes, or only weakly localised.", "light_atoms_in_r²SCAN": [{"atom": "Na#1", "neighbours_Å": {"O#2": 2.027, "O#4": 2.028, "O#3": 2.028, "O#6": 2.204, "O#5": 2.204, "O#7": 2.205}, "principal_axes": [{"axis": "-0.90 0.44 0.00", "force_constant_eV/Å²": 15.4, "own_wavenumber_cm⁻¹": 427, "quartiles_cm⁻¹": [300, 380, 490]}, {"axis": "0.44 0.90 0.00", "force_constant_eV/Å²": 15.3, "own_wavenumber_cm⁻¹": 425, "quartiles_cm⁻¹": [300, 380, 490]}, {"axis": "0.00 0.00 1.00", "force_constant_eV/Å²": 10.0, "own_wavenumber_cm⁻¹": 345, "quartiles_cm⁻¹": [230, 300, 390]}]}], "own_wavenumber_of_Na#1_along_its_stiffest_axis": {"by_method_cm⁻¹": {"r²SCAN": 427, "HSE06": 419, "PBEsol": 418, "RPBE": 431}, "methods'_range_as_%_of_their_mean": 3.2}, "bonds_by_method_Å": {"mean from Na#1 to O#2, O#4 and O#3": {"r²SCAN": 2.028, "HSE06": 2.03, "PBEsol": 2.024, "RPBE": 2.021}}, "host_crystal": {"primitive_cell_Å": ["-4.7596 0.0000 0.0000", "2.3798 -4.1219 0.0000", "-2.3798 1.3740 4.3321"], "supercell_matrices": {"80 sites": [[-2, -2, 0], [-2, 0, 0], [0, 0, -2]]}}, "run_times": ["r²SCAN relaxation, force constants and local modes, in VASP, in the small cell (80 atoms): 715 s on 16 vCPUs (AMD EPYC).", "HSE06 relaxation and displacements, in VASP, in the small cell (80 atoms): 934 s on 16 vCPUs (Intel Xeon).", "PBEsol relaxation and displacements, in VASP, in the small cell (80 atoms): 117 s on 16 vCPUs (AMD EPYC).", "RPBE relaxation and displacements, in VASP, in the small cell (80 atoms): 219 s on 16 vCPUs (Intel Xeon).", "r²SCAN single point at another spin, in VASP, in the small cell (80 atoms): 171 s on 16 vCPUs (Intel Xeon)."]}